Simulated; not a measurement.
{"formula": "Ag2MnP2S6", "space_group": "C2/c", "property": "orbital make-up of the electronic states", "method": {"name": "r²SCAN+rVV10, with Löwdin's projections of the states", "program": "our DFT code", "known_error": "In our tests on 61 crystals, our DFT code and VASP agreed within 0.05 eV on a centre and 1 point on a share nine times in ten, but another choice of orbitals often changes a share by 10 to 60% of itself, and typically moves a centre by 0.1 eV, or by 0.3 for an early metal's d and 0.7 for a metal's p."}, "notes": ["Our DFT code projects the states on free atoms' orbitals, made orthogonal by Löwdin's method, and our own script averages over energy, so counts and shares are approximate.", "A shell's centre is the mean energy of the middle 80% of its filled states, over all its element's atoms, and its marks are the means around their 10% and 90% points. Its count includes its share of the bonds, so a formally empty shell has one too.", "Energies are from the valence-band top, and states are counted down to −12 eV, or −17 for P 3p and S 3p. A shell may have gaps between its marks, so its centre is a mean and needn't be a level. Weight in a distant band can pull a mark far out, and the centre too.", "The shares of the highest filled and the lowest empty state are means over any states that are degenerate with them. Those within 0.3 eV can differ, since a flatter band nearby can outweigh that state.", "The rest of the states lies in shells that aren't named, such as most elements' outer s, or in no orbital, as between the atoms. At the lowest empty state it is so large that the named shells are a poor description. Most metals' empty p shells aren't projected on, so their neighbours' counts and shares take in part of that weight.", "The remaining notes are on the crystal's structure and ground state.", "Without a U, the gap in r²SCAN+rVV10 of a compound with moments on an open d shell can be several times too narrow.", "r²SCAN+rVV10 can choose the wrong magnetic order, or give one to a crystal that really has none."], "values": {"filled_shells": {"Ag 4d": {"electrons_per_atom": 9.8, "centre_eV": -3.35, "lower_mark_eV": -4.5, "upper_mark_eV": -1.6}, "Mn 3d": {"electrons_per_atom": 5.3, "centre_eV": -2.61, "lower_mark_eV": -4.1, "upper_mark_eV": -0.7}, "P 3p": {"electrons_per_atom": 2.9, "centre_eV": null, "lower_mark_eV": null, "upper_mark_eV": -2.7}, "S 3p": {"electrons_per_atom": 4.7, "centre_eV": -3.21, "lower_mark_eV": -6.6, "upper_mark_eV": -0.9}}, "shares_within_0.3_eV_of_the_valence_band_top_percent": {"S 3p": 62, "Mn 3d": 26, "Ag 4d": 5, "P 3p": 2, "the rest": 5}, "shares_within_0.3_eV_of_the_conduction_band_bottom_percent": {"Mn 3d": 53, "S 3p": 13, "P 3p": 9, "Ag 4d": 1, "the rest": 24}, "shares_of_the_highest_filled_state_percent": {"S 3p": 64, "Mn 3d": 26, "Ag 4d": 3, "P 3p": 2, "the rest": 4}, "shares_of_the_lowest_empty_state_percent": {"Mn 3d": 31, "S 3p": 12, "P 3p": 10, "the rest": 47}}, "structure": {"cell": {"a": 6.319, "b": 10.925, "c": 13.271, "beta": 98.62}, "sites": [["Ag", "8f", 0.0413, 0.082, 0.3657], ["Mn", "4e", 0, 0.4176, 0.25], ["P", "8f", 0.0301, 0.2507, 0.8355], ["S", "8f", 0.064, 0.4179, 0.62], ["S", "8f", 0.1505, 0.1127, 0.6179], ["S", "8f", 0.1506, 0.2777, 0.1231]], "relaxed_in": "r²SCAN+rVV10", "starting_structure": "a guess, made by putting other elements into another crystal's structure, and relaxing or resizing it with learned potentials"}, "ground_state": {"method": "r²SCAN+rVV10", "program": "our DFT code", "energy_above_hull_meV_per_atom": 0, "magnetic_order": "antiferromagnetic"}, "notes_on_the_results": {"notes": ["Part of P 3p lies far down, among the s bands, which pull its lower mark down to −13.7 eV, and can pull its centre too, which comes out at −7.59 eV, so neither is given as a value."]}, "run_times": {"this_property": ["Our DFT code, r²SCAN+rVV10 single point with density of states (44 atoms, 36 k-points, 225-point k-mesh for the density of states, spin-polarised): 3.6 min on 16 vCPUs (AMD EPYC)."]}}